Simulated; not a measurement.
{"material": "Pm-3m ScAl₃(110) on F-43m BN(110)", "family": "metals on semiconductors and insulators", "design": {"substrate": "BN F-43m", "film": "ScAl3", "fit": 1}, "method": "One abrupt interface between two stoichiometric slabs in vacuum, at 0 K, with the film strained to the substrate. Indices are on the axes of each space group's standard setting. Each crystal was relaxed beforehand in r²SCAN+rVV10 in VASP. The learned potential PET-MAD ranked its faces and endings, and with D3 chose the arrangement, and but for magnetic metals and some other magnets set the film's thinning and inner displacements and each slab's far face, which DFT holds as they are. r²SCAN+rVV10 in our DFT code (PAW, 480 eV, dipole correction) relaxed up to 6 Å on each side of the interface, and the same atoms of each slab alone, for up to three pairs of endings. The values are those of the pair with the highest work of separation less the cost of its two cuts, which is the potential's less what the bare slabs gain in DFT. Band edges are those of the unstrained bulk crystals in HSE06, plus any spin–orbit shift from r²SCAN in VASP, lined up by the atoms' potentials in each slab's middle, and followed to the interface along any field there.", "check_against_measurements": {"summary": "The barriers were compared with published measurements on 249 pairs, whatever face was measured and with a pair's two barriers related by its measured gap, and were 0.45 eV off for electrons and 0.53 for holes (root mean square), with the largest misses on wide gaps. Their differences between two substrates under one metal beat predicting none, though for electrons only narrowly without the gaps of over 5 eV, but those between two metals on one substrate didn't: they were 0.44 eV off against 0.38, though 70% of those measured at 0.2 eV or more had the right sign. The works were compared with those of 62 pairs, mostly from liquid drops on ceramics or glass and then raised by 28% (the median by which the solid metals' calculated surface energies exceed their liquids' measured surface tensions), and were 0.76 J/m² too high on average, most of all on nitrides, SiC and diamond, and their differences were worse than predicting none (1.04 against 0.54 J/m²). The dipole is unchecked. Where two metals' barriers were calculated to differ by 0.65 eV or more, the measured difference was typically a third of that, so a ranking of metals is the calculation's, and may not hold in real contacts. The 25 electron barriers that were calculated at 0.6 eV or less, with 1.5 eV or more for holes, were 0.5 eV too low on average. About a fifth of the library was added after this comparison: most of its magnets, ordered alloys and semimetals, every crystal of over 24 atoms, and those with Pr, Nd or a noble gas. Eleven electron barriers with those metals, seven of them Cr's, were then 0.77 eV off, or 0.43 without Cr on BN, which was 2.2 eV too low. Three more were stopped unfinished.", "properties": {"electron barrier": {"bar": "missed, with an error in a change of substrate of 0.63 eV, against a bar of 0.40 and 1.31 for predicting no change", "least_change_taken_as_resolved": "0.65 eV"}, "hole barrier": {"bar": "missed, with an error in a change of substrate of 0.80 eV, against a bar of 0.40 and 1.71 for predicting no change", "least_change_taken_as_resolved": "0.8 eV"}}, "failed": {"a barrier's change between two metals on one substrate": "an error of 0.44 eV, against a bar of 0.40 and 0.38 for predicting no change", "work of separation": "an error in a change of 1.04 J/m², against a bar of 0.45 and 0.54 for predicting no change"}}, "known_limit": "Against measurements of liquid metals on crystals with a gap, this method's works of separation did worse than predicting no change. They are those of ideal, clean faces, and can be many times the measured ones, above all on diamond, SiC and nitrides. Our DFT code often warns that a k-mesh, which is shifted off Γ, lacks the crystal's symmetry. For 107 bulk crystals with that warning, the HSE06 gaps were within 0.1 eV of VASP's. Its effect on the slabs is untested.", "warnings": ["Nothing tests how far the two crystals would react in time, or whether this interface could be grown. Other faces, endings or oxygen contents can give very different values."], "substrate": {"formula": "BN", "space_group": "F-43m", "lattice_lengths_A": [3.611, 3.611, 3.611], "face": "(110)", "cells_in_the_ending": 1, "outer_planes_before_relaxing": "BN, BN at 1.3 Å, BN at 2.6 Å", "on_the_relaxed_bare_face": "each element's outermost atom lies at a depth of 0.0 Å for N and 0.2 Å for B", "hse06_gap_eV": 5.79, "r2scan_rvv10_gap_without_spin_orbit_coupling_eV": 4.96, "spin_orbit_coupling_included": false, "bare_ionisation_energy_eV": 7.94, "bare_electron_affinity_eV": 2.15}, "film": {"formula": "ScAl3", "space_group": "Pm-3m", "lattice_lengths_A": [4.079, 4.079, 4.079], "face": "(110)", "cells_in_the_ending": 1, "outer_planes_before_relaxing": "ScAl, Al₂ at 1.4 Å, ScAl at 2.9 Å", "on_the_relaxed_bare_face": "each element's outermost atom lies at a depth of 0.0 Å for Sc and 0.0 Å for Al", "note": "The lattice lengths are the unstrained crystal's, and the bare levels the strained film's.", "bare_work_function_eV": 3.65}, "fit": "3 cells of ScAl₃(110) on 8 of BN(110), with [1-11] along [001], in 73.7 Å² and 224 atoms; the film is strained by +2.2% and +2.2% in the plane and −0.8% along its normal", "values": {"electron_barrier_eV": 2.48, "hole_barrier_eV": 3.31, "work_of_separation_J_per_m2": 1.34, "shortest_distance_across_A": 2.04, "interface_dipole_eV": -0.98}, "standard_errors": {}, "definitions": {"electron_barrier_eV": "The substrate's conduction edge less the Fermi level.", "hole_barrier_eV": "The Fermi level less the substrate's valence edge.", "work_of_separation_J_per_m2": "The energy to part the interface into two relaxed slabs, with the film still strained.", "shortest_distance_across_A": "The shortest distance between an atom of the substrate and one of the film.", "interface_dipole_eV": "How far joining raises the film's levels against the substrate's, from where a common vacuum level puts them."}, "search": ["the learned potential PET-MAD, with D3's dispersion, relaxed 32 placings of 2 pairs of endings, and has a work of separation of 1.38 J/m² for this one", "BN ends, before relaxing and in one cell of its face, in BN, BN at 1.3 Å, BN at 2.6 Å", "ScAl₃ ends, before relaxing and in one cell of its face, in ScAl, Al₂ at 1.4 Å, ScAl at 2.9 Å"], "other_endings": ["in the same DFT with ScAl₃ ending in Al₂, ScAl at 1.4 Å, Al₂ at 2.9 Å, which ranks 0.29 J/m² behind: electron barrier 2.69 eV, hole barrier 3.10 eV, dipole −0.76 eV and work of separation 1.05 J/m², with a bare work function of 4.07 eV for ScAl₃ and Al–N nearest across (its joined cell's furthest atom, of Sc, moved 1.42 Å; less sure, for a rearranged joined cell)"], "bonding": "shortest distance across 2.04 Å (Al–N, the film's atom first); contacts within 1.17 times their covalent radii and 0.7 Å of both atoms' shortest: Al–N 5.4 per nm² at 2.04–2.14 Å, Sc–N 6.8 per nm² at 2.13–2.64 Å, Al–B 4.1 per nm² at 2.24–2.38 Å, Sc–B 8.1 per nm² at 2.41–2.92 Å", "structure": {"cell_A": [[0.0, 7.221, 0.0], [-10.212, 0.0, 0.0], [0.0, 0.0, 38.4]], "symbols": "B N B N B N B N B N B N B N B N B N B N B N B N B N B N B N B N B N B N B N B N B N B N B N B N B N B N B N B N B N B N B N B N B N B N B N B N B N B N B N B N B N B N B N B N B N B N B N B N B N B N B N B N B N B N B N B N B N B N B N B N B N B N B N B N B N B N B N B N B N B N B N B N B N B N B N B N B N B N B N B N B N B N B N B N B N B N B N B N Al Al Sc Al Al Al Sc Al Al Al Sc Al Al Al Sc Al Al Al Sc Al Al Al Sc Al Al Al Sc Al Al Al Sc Al Al Al Sc Al Al Al Sc Al Al Al Sc Al Al Al Sc Al", "substrate_atoms": 176, "positions_from_the_learned_potential_A": [[-7.66, 3.42, 7.15], [-6.38, 2.76, 6.93], [-6.38, 1.8, 8.16], [-7.66, 0.92, 8.18], [-7.66, 7.22, 9.5], [-6.38, 2.71, 9.48], [-6.38, 1.81, 10.75], [-7.66, 0.9, 10.75], [-7.66, 3.61, 12.03], [-6.38, 2.71, 12.03], [-6.38, 1.81, 13.3], [-7.66, 0.9, 13.3], [-7.66, 0.0, 14.58], [-6.38, 2.71, 14.58], [-6.38, 1.81, 15.86], [-7.66, 0.9, 15.86], [-7.66, 7.22, 17.09], [-6.38, 2.71, 17.14], [-6.37, 1.82, 18.42], [-7.66, 0.93, 18.43], [-7.66, 7.06, 19.44], [-6.33, 2.78, 19.71], [-7.66, 7.03, 7.15], [-6.38, 6.38, 6.93], [-6.38, 5.41, 8.16], [-7.66, 4.53, 8.18], [-7.66, 3.61, 9.5], [-6.38, 6.32, 9.48], [-6.38, 5.42, 10.75], [-7.66, 4.51, 10.75], [-7.66, 7.22, 12.03], [-6.38, 6.32, 12.03], [-6.38, 5.42, 13.3], [-7.66, 4.51, 13.3], [-7.66, 3.61, 14.58], [-6.38, 6.32, 14.58], [-6.38, 5.42, 15.86], [-7.66, 4.51, 15.86], [-7.66, 3.61, 17.12], [-6.38, 6.32, 17.13], [-6.39, 5.43, 18.41], [-7.66, 4.53, 18.42], [-7.67, 3.54, 19.67], [-6.39, 6.38, 19.65], [-5.11, 3.42, 7.15], [-3.83, 2.76, 6.93], [-3.83, 1.8, 8.16], [-5.11, 0.92, 8.18], [-5.11, 7.22, 9.5], [-3.83, 2.71, 9.48], [-3.83, 1.81, 10.75], [-5.11, 0.9, 10.75], [-5.11, 3.61, 12.03], [-3.83, 2.71, 12.03], [-3.83, 1.81, 13.3], [-5.11, 0.9, 13.3], [-5.11, 0.0, 14.58], [-3.83, 2.71, 14.58], [-3.83, 1.81, 15.86], [-5.11, 0.9, 15.86], [-5.11, 0.01, 17.12], [-3.83, 2.72, 17.14], [-3.84, 1.79, 18.38], [-5.1, 0.94, 18.42], [-5.09, 7.21, 19.67], [-3.85, 2.81, 19.73], [-5.11, 7.03, 7.15], [-3.83, 6.38, 6.93], [-3.83, 5.41, 8.16], [-5.11, 4.53, 8.18], [-5.11, 3.61, 9.5], [-3.83, 6.32, 9.48], [-3.83, 5.42, 10.75], [-5.11, 4.51, 10.75], [-5.11, 7.22, 12.03], [-3.83, 6.32, 12.03], [-3.83, 5.42, 13.3], [-5.11, 4.51, 13.3], [-5.11, 3.61, 14.58], [-3.83, 6.32, 14.58], [-3.83, 5.42, 15.86], [-5.11, 4.51, 15.86], [-5.12, 3.61, 17.09], [-3.83, 6.32, 17.13], [-3.83, 5.43, 18.4], [-5.11, 4.56, 18.41], [-5.12, 3.52, 19.45], [-3.82, 6.32, 19.69], [-2.55, 3.42, 7.15], [-1.28, 2.76, 6.93], [-1.28, 1.8, 8.16], [-2.55, 0.92, 8.18], [-2.55, 7.22, 9.5], [-1.28, 2.71, 9.48], [-1.28, 1.81, 10.75], [-2.55, 0.9, 10.75], [-2.55, 3.61, 12.03], [-1.28, 2.71, 12.03], [-1.28, 1.81, 13.3], [-2.55, 0.9, 13.3], [-2.55, 0.0, 14.58], [-1.28, 2.71, 14.58], [-1.28, 1.81, 15.86], [-2.55, 0.9, 15.86], [-2.56, 7.21, 17.09], [-1.27, 2.71, 17.13], [-1.26, 1.8, 18.42], [-2.56, 0.93, 18.46], [-2.59, 7.04, 19.45], [-1.24, 2.75, 19.67], [-2.55, 7.03, 7.15], [-1.28, 6.38, 6.93], [-1.28, 5.41, 8.16], [-2.55, 4.53, 8.18], [-2.55, 3.61, 9.5], [-1.28, 6.32, 9.48], [-1.28, 5.42, 10.75], [-2.55, 4.51, 10.75], [-2.55, 7.22, 12.03], [-1.28, 6.32, 12.03], [-1.28, 5.42, 13.3], [-2.55, 4.51, 13.3], [-2.55, 3.61, 14.58], [-1.28, 6.32, 14.58], [-1.28, 5.42, 15.86], [-2.55, 4.51, 15.86], [-2.55, 3.6, 17.1], [-1.28, 6.32, 17.15], [-1.27, 5.41, 18.42], [-2.55, 4.52, 18.42], [-2.52, 3.44, 19.49], [-1.32, 6.35, 19.71], [-0.0, 3.42, 7.15], [-8.94, 2.76, 6.93], [-8.94, 1.8, 8.16], [-0.0, 0.92, 8.18], [-10.21, 7.22, 9.5], [-8.94, 2.71, 9.48], [-8.94, 1.81, 10.75], [-10.21, 0.9, 10.75], [0.0, 3.61, 12.03], [-8.94, 2.71, 12.03], [-8.94, 1.81, 13.3], [-10.21, 0.9, 13.3], [-10.21, 0.0, 14.58], [-8.94, 2.71, 14.58], [-8.94, 1.81, 15.86], [0.0, 0.9, 15.86], [-0.0, 0.0, 17.13], [-8.94, 2.71, 17.12], [-8.94, 1.8, 18.39], [-0.0, 0.91, 18.42], [-10.21, 7.2, 19.7], [-8.94, 2.7, 19.61], [-0.0, 7.03, 7.15], [-8.94, 6.38, 6.93], [-8.94, 5.41, 8.16], [-0.0, 4.53, 8.18], [-10.21, 3.61, 9.5], [-8.94, 6.32, 9.48], [-8.94, 5.42, 10.75], [-10.21, 4.51, 10.75], [0.0, 7.22, 12.03], [-8.94, 6.32, 12.03], [-8.94, 5.42, 13.3], [-10.21, 4.51, 13.3], [-10.21, 3.61, 14.58], [-8.94, 6.32, 14.58], [-8.94, 5.42, 15.86], [0.0, 4.51, 15.86], [-10.21, 3.61, 17.1], [-8.93, 6.33, 17.13], [-8.93, 5.42, 18.4], [-10.21, 4.55, 18.41], [-10.19, 3.52, 19.51], [-8.92, 6.33, 19.69], [-3.92, 6.8, 31.46], [-2.13, 2.11, 31.47], [-1.32, 6.86, 30.1], [-3.02, 4.46, 30.33], [-2.17, 2.05, 28.7], [-3.87, 6.86, 28.7], [-3.02, 4.46, 27.27], [-1.32, 6.86, 27.25], [-3.86, 6.87, 25.85], [-2.17, 2.08, 25.8], [-1.31, 6.87, 24.42], [-3.06, 4.46, 24.4], [-2.21, 2.1, 22.95], [-3.82, 6.9, 23.09], [-3.19, 4.75, 21.53], [-1.06, 6.9, 21.64], [-7.32, 1.98, 31.46], [-5.53, 4.52, 31.47], [-4.73, 2.05, 30.1], [-6.43, 6.86, 30.33], [-5.57, 4.46, 28.7], [-7.28, 2.04, 28.7], [-6.42, 6.86, 27.27], [-4.72, 2.05, 27.25], [-7.29, 2.05, 25.81], [-5.58, 4.43, 25.82], [-4.74, 2.02, 24.34], [-6.43, 6.86, 24.5], [-5.52, 4.33, 22.98], [-7.3, 1.95, 22.97], [-6.26, 6.66, 21.76], [-5.0, 1.88, 21.27], [-0.51, 4.39, 31.46], [-8.94, 6.92, 31.47], [-8.13, 4.45, 30.1], [-9.83, 2.05, 30.33], [-8.97, 6.87, 28.7], [-0.47, 4.45, 28.7], [-9.83, 2.05, 27.27], [-8.13, 4.46, 27.25], [-0.46, 4.45, 25.8], [-8.97, 6.86, 25.82], [-8.13, 4.46, 24.3], [-9.85, 2.08, 24.39], [-8.89, 6.98, 23.03], [-0.59, 4.43, 22.93], [-9.93, 2.14, 21.48], [-8.67, 4.93, 21.28]], "relaxed_positions_A": [[-7.66, 3.42, 7.15], [-6.38, 2.76, 6.93], [-6.38, 1.8, 8.16], [-7.66, 0.92, 8.18], [-7.66, 7.22, 9.5], [-6.38, 2.71, 9.48], [-6.38, 1.81, 10.75], [-7.66, 0.9, 10.75], [-7.66, 3.61, 12.03], [-6.38, 2.71, 12.03], [-6.38, 1.81, 13.3], [-7.66, 0.9, 13.3], [-7.66, 0.0, 14.58], [-6.38, 2.71, 14.58], [-6.38, 1.81, 15.86], [-7.66, 0.9, 15.86], [-7.65, 7.21, 17.11], [-6.38, 2.71, 17.14], [-6.38, 1.82, 18.45], [-7.66, 0.91, 18.42], [-7.68, 7.05, 19.45], [-6.34, 2.75, 19.72], [-7.66, 7.03, 7.15], [-6.38, 6.38, 6.93], [-6.38, 5.41, 8.16], [-7.66, 4.53, 8.18], [-7.66, 3.61, 9.5], [-6.38, 6.32, 9.48], [-6.38, 5.42, 10.75], [-7.66, 4.51, 10.75], [-7.66, 7.22, 12.03], [-6.38, 6.32, 12.03], [-6.38, 5.42, 13.3], [-7.66, 4.51, 13.3], [-7.66, 3.61, 14.58], [-6.38, 6.32, 14.58], [-6.38, 5.42, 15.86], [-7.66, 4.51, 15.86], [-7.66, 3.61, 17.15], [-6.38, 6.32, 17.13], [-6.4, 5.41, 18.43], [-7.66, 4.51, 18.42], [-7.68, 3.55, 19.74], [-6.4, 6.38, 19.65], [-5.11, 3.42, 7.15], [-3.83, 2.76, 6.93], [-3.83, 1.8, 8.16], [-5.11, 0.92, 8.18], [-5.11, 7.22, 9.5], [-3.83, 2.71, 9.48], [-3.83, 1.81, 10.75], [-5.11, 0.9, 10.75], [-5.11, 3.61, 12.03], [-3.83, 2.71, 12.03], [-3.83, 1.81, 13.3], [-5.11, 0.9, 13.3], [-5.11, 0.0, 14.58], [-3.83, 2.71, 14.58], [-3.83, 1.81, 15.86], [-5.11, 0.9, 15.86], [-5.1, 0.0, 17.14], [-3.83, 2.71, 17.14], [-3.84, 1.8, 18.42], [-5.1, 0.93, 18.42], [-5.1, 7.22, 19.68], [-3.85, 2.8, 19.75], [-5.11, 7.03, 7.15], [-3.83, 6.38, 6.93], [-3.83, 5.41, 8.16], [-5.11, 4.53, 8.18], [-5.11, 3.61, 9.5], [-3.83, 6.32, 9.48], [-3.83, 5.42, 10.75], [-5.11, 4.51, 10.75], [-5.11, 7.22, 12.03], [-3.83, 6.32, 12.03], [-3.83, 5.42, 13.3], [-5.11, 4.51, 13.3], [-5.11, 3.61, 14.58], [-3.83, 6.32, 14.58], [-3.83, 5.42, 15.86], [-5.11, 4.51, 15.86], [-5.11, 3.61, 17.12], [-3.83, 6.32, 17.13], [-3.83, 5.41, 18.42], [-5.11, 4.55, 18.41], [-5.12, 3.55, 19.52], [-3.83, 6.31, 19.68], [-2.55, 3.42, 7.15], [-1.28, 2.76, 6.93], [-1.28, 1.8, 8.16], [-2.55, 0.92, 8.18], [-2.55, 7.22, 9.5], [-1.28, 2.71, 9.48], [-1.28, 1.81, 10.75], [-2.55, 0.9, 10.75], [-2.55, 3.61, 12.03], [-1.28, 2.71, 12.03], [-1.28, 1.81, 13.3], [-2.55, 0.9, 13.3], [-2.55, 0.0, 14.58], [-1.28, 2.71, 14.58], [-1.28, 1.81, 15.86], [-2.55, 0.9, 15.86], [-2.56, 7.21, 17.11], [-1.28, 2.7, 17.13], [-1.25, 1.78, 18.44], [-2.56, 0.92, 18.45], [-2.59, 7.03, 19.47], [-1.22, 2.73, 19.66], [-2.55, 7.03, 7.15], [-1.28, 6.38, 6.93], [-1.28, 5.41, 8.16], [-2.55, 4.53, 8.18], [-2.55, 3.61, 9.5], [-1.28, 6.32, 9.48], [-1.28, 5.42, 10.75], [-2.55, 4.51, 10.75], [-2.55, 7.22, 12.03], [-1.28, 6.32, 12.03], [-1.28, 5.42, 13.3], [-2.55, 4.51, 13.3], [-2.55, 3.61, 14.58], [-1.28, 6.32, 14.58], [-1.28, 5.42, 15.86], [-2.55, 4.51, 15.86], [-2.54, 3.6, 17.12], [-1.28, 6.31, 17.14], [-1.28, 5.39, 18.44], [-2.55, 4.5, 18.41], [-2.5, 3.45, 19.56], [-1.32, 6.33, 19.7], [-0.0, 3.42, 7.15], [-8.94, 2.76, 6.93], [-8.94, 1.8, 8.16], [-0.0, 0.92, 8.18], [-10.21, 7.22, 9.5], [-8.94, 2.71, 9.48], [-8.94, 1.81, 10.75], [-10.21, 0.9, 10.75], [0.0, 3.61, 12.03], [-8.94, 2.71, 12.03], [-8.94, 1.81, 13.3], [-10.21, 0.9, 13.3], [-10.21, 0.0, 14.58], [-8.94, 2.71, 14.58], [-8.94, 1.81, 15.86], [0.0, 0.9, 15.86], [-0.0, -0.01, 17.14], [-8.94, 2.7, 17.12], [-8.95, 1.78, 18.41], [-0.0, 0.88, 18.42], [-10.22, 7.18, 19.71], [-8.94, 2.68, 19.61], [-0.0, 7.03, 7.15], [-8.94, 6.38, 6.93], [-8.94, 5.41, 8.16], [-0.0, 4.53, 8.18], [-10.21, 3.61, 9.5], [-8.94, 6.32, 9.48], [-8.94, 5.42, 10.75], [-10.21, 4.51, 10.75], [0.0, 7.22, 12.03], [-8.94, 6.32, 12.03], [-8.94, 5.42, 13.3], [-10.21, 4.51, 13.3], [-10.21, 3.61, 14.58], [-8.94, 6.32, 14.58], [-8.94, 5.42, 15.86], [0.0, 4.51, 15.86], [-10.21, 3.6, 17.12], [-8.93, 6.32, 17.12], [-8.93, 5.41, 18.41], [-10.21, 4.54, 18.42], [-10.19, 3.49, 19.52], [-8.93, 6.32, 19.69], [-3.89, 6.75, 31.52], [-2.1, 2.06, 31.52], [-1.29, 6.81, 30.16], [-3.0, 4.41, 30.39], [-2.14, 2.01, 28.76], [-3.85, 6.81, 28.75], [-2.99, 4.41, 27.33], [-1.29, 6.82, 27.31], [-3.85, 6.81, 25.88], [-2.14, 2.05, 25.83], [-1.29, 6.83, 24.45], [-3.05, 4.43, 24.42], [-2.2, 2.09, 22.94], [-3.78, 6.92, 23.05], [-3.28, 4.74, 21.45], [-1.11, 6.91, 21.65], [-7.29, 1.94, 31.52], [-5.51, 4.47, 31.52], [-4.7, 2.0, 30.16], [-6.4, 6.82, 30.39], [-5.54, 4.41, 28.76], [-7.25, 2.0, 28.75], [-6.4, 6.82, 27.33], [-4.69, 2.0, 27.31], [-7.27, 1.99, 25.86], [-5.54, 4.39, 25.87], [-4.7, 1.99, 24.4], [-6.4, 6.82, 24.54], [-5.57, 4.26, 22.98], [-7.27, 1.91, 23.0], [-6.25, 6.62, 21.77], [-5.07, 1.87, 21.2], [-0.49, 4.34, 31.52], [-8.91, 6.88, 31.52], [-8.1, 4.41, 30.16], [-9.81, 2.0, 30.39], [-8.95, 6.82, 28.76], [-0.44, 4.4, 28.75], [-9.8, 2.0, 27.33], [-8.1, 4.41, 27.31], [-0.44, 4.42, 25.84], [-8.95, 6.81, 25.86], [-8.09, 4.42, 24.38], [-9.83, 2.04, 24.39], [-8.89, 6.92, 23.06], [-0.55, 4.43, 22.93], [-9.91, 2.08, 21.48], [-8.63, 4.96, 21.23]], "largest_force_eV_per_A": 0.143}, "run_times": ["structure search with the learned potential PET-MAD and D3 (224 atoms): 858 s on 16 vCPUs (AMD EPYC).", "r²SCAN+rVV10 potentials and edges of a bulk crystal in our DFT code (2 atoms): 5 s on 16 vCPUs (AMD EPYC).", "HSE06 band edges of a bulk crystal in our DFT code (2 atoms): 6 s on 16 vCPUs (AMD EPYC).", "r²SCAN+rVV10 relaxation of a slab in our DFT code, 7 runs (48 to 224 atoms): 37 to 881 s each on 16 vCPUs (AMD EPYC, Intel Xeon).", "r²SCAN+rVV10 single point of a slab in our DFT code, 5 runs (48 to 224 atoms): 34 to 544 s each on 16 vCPUs (Intel Xeon)."]}